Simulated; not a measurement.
{"film": "amorphous InGaZnO₄", "defect": "two H in an oxygen vacancy", "series": "Pairs of H in oxygen vacancies in amorphous InGaZnO₄, from site to site", "method": "Plane-wave PAW DFT in our DFT code, at the one k-point (¼, ¼, ¼) and at the film's own fixed lattice. r²SCAN found the structures, with the middle of a smooth cutoff at 330 eV in the searches and then at 540 eV. HSE06, DD-PBE0 and HISS are single points at those structures, at 510 eV. DD-PBE0 has 1/ε∞ = 0.276 of exact exchange, by the film's calculated ε∞, and HISS is a double range-separated hybrid. An even number of electrons was relaxed without spin, and then tested for a lower magnetic state in r²SCAN, but in the hybrids only at saddles with a narrow gap. \"HSE06, relaxed\" is no single point, but has each structure converged again in HSE06. At each charge DFT relaxed starting structures about the site, and for a full shell that stayed there a learned potential proposed more. The lowest form at the site was taken, which needn't be the lowest in the cell. Where hops were searched, it then settled, step by step, into any lower minimum that it reaches with its electrons kept, either over less than 0.2 eV or, if that minimum is no hop away, by a way no higher than its lowest hop. Values are for the settled form unless they say otherwise. At charge 0 only forms with both H on metals were searched, and others may lie lower. At +2, which was searched less widely, the pair is H₂, or one H on metal with a hydroxyl near it. A hop moves an O or H by over 1.5 Å to another site, or changes what an H is bonded to. It keeps any trapped electrons at every minimum and saddle on its way, and in r²SCAN has a barrier back of at least 0.15 eV. Its barrier is r²SCAN's highest saddle over the start, with no zero-point energy or correction for images. Where it has several, those within 0.1 eV of that one were tested too, and some lower ones, as where its prefactor is large. Its rate adds the waiting time over any of them that lengthens the wait by a quarter or more in some method. An untested one may still be the slowest. A rate is along that one way, and counts no time in any minimum but the start. A hop's end may fall further. A single hop may be undone, so these aren't the activation energies of diffusion. Climbing-image nudged elastic bands (NEBs) ran towards the likeliest neighbouring minima. A saddle was sought at each hump, and any that converged was relaxed down both sides, until saddles, or NEBs with no hump, joined the two ends, or a few rounds had run. The lowest hops found are given, with each sort of end in turn. Rates are from harmonic transition-state theory with quantum modes and no thermal expansion, times Skodje and Truhlar's tunnelling factor for a parabolic barrier. A prefactor is one saddle's rate divided by exp(−barrier/kT), so it includes the zero-point energy, which the barrier leaves out. Every method's rate has r²SCAN's prefactor, in which any other mode within 15 cm⁻¹ of zero counts as 15. The modes are the whole cell's, at the lower cutoff. Structures and charges are r²SCAN's. In, Ga and Zn count as bonded to O within 2.65, 2.35 and 2.5 Å, and to H within 2.45, 2.2 and 2.25. A bond to O is broken or made if it passes that by 0.15 Å on both sides. Coordinates are in Å from the O, the vacant site, the H or the middle of two H.", "film's_making": "The film is modelled by 8 cubic, periodic and stoichiometric cells of 168 atoms, with no surface and no hydrogen of their own. A learned potential cooled each from a melt, at 10 K/ps from 1,900 to 700 K, at no pressure. r²SCAN relaxed the cells to zero pressure, though a cube keeps a shear stress of about 1 GPa, and aged them: it put a vacancy (neutral, and +2) or a proton at each O, or a hydride beside each metal atom, relaxed, undid that and relaxed again, and kept any form that was over 0.04 eV lower with no O–O or metal–metal bond. A wider search can still find lower ones. A sputtered or ALD film isn't made so, and its structure may differ.", "known_errors": "At 34 sites r²SCAN's search was repeated with twice the effort and another seed. Of their 50 lowest barriers, 37 stayed within 0.05 eV. The rest moved by a median of 24%, and three several-fold, mostly as the defect began in another form. At the full cutoff and with opposite finite differences, 12 hops' r²SCAN prefactors moved by 0.08 of a decade (root mean square; 20%), but the harmonic approximation itself wasn't tested. Converged again in cells eight times as large, in r²SCAN at the lower cutoff, 61 barriers moved by 0.10 eV (root mean square; 12% of their mean), and most where the defect rearranges the film widely. Nine more had saddles whose filled level lay over r²SCAN's conduction edge or within 0.3 eV of it, and at least four of those ionised. Even with their electrons kept at the defect, the nine fell by 25% on average (17% in HSE06 at those structures), and two by over 75%. At the same structures, 31 r²SCAN barriers differed in VASP by 0.05 eV (root mean square; 6%). Against the RPA at the same structures, 36 barriers of defects with H were on average 12% lower in r²SCAN, and 7 to 8% in HSE06 and DD-PBE0, while HISS's scattered by 12%. For 24 of bare vacancies, the root mean square difference was 5% in HSE06 and DD-PBE0, 10% in r²SCAN and 14% in HISS.", "lab_check": "We found no measured barrier or rate that is known to be this defect's, so these values are unchecked. Models of films' anneals and transistors' drift that were built on like calculations have missed their tests against measurements.", "cell": {"atoms": "In24 Ga24 Zn24 O96", "side_Å": 12.75, "film's_density_g/cm³": 5.84}, "site": "cell 6, site 119 (In3Zn), an O that was chosen at random, apart from its cell's others", "charges": [{"charge": "0", "start": {"vacant_O_site_in_the_perfect_film": {"its_metals_(and_how_many_O_each_has)": "Zn at 1.91 Å (4 O), In at 2.16 Å (6 O), In at 2.16 Å (6 O), In at 2.29 Å (6 O)", "Bader_charge_e": -1.3, "electron's_potential_energy_over_the_mean_at_O_eV": 0.02}, "hydrogen_is": "two H on metals", "hydrogen": [{"nearest_O_Å": 2.587, "its_metals": "Zn at 1.60 Å (3 O), In at 1.90 Å (5 O)", "other_H_Å": 2.314, "Bader_charge_e": -0.44}, {"nearest_O_Å": 2.582, "its_metals": "In at 1.89 Å (5 O), In at 2.01 Å (4 O)", "other_H_Å": 2.314, "Bader_charge_e": -0.5}]}, "search": "31 relaxations at neighbouring places, 19 NEBs and 28 saddles", "ionising": "It can give electrons to the conduction band, as it becomes one H on metal and a hydroxyl. In r²SCAN the lowest such way found has its top 1.68 eV over the start. That is only an upper bound, and has no rate, since the band lies well over its true edge at this k-point.", "hops": [{"hop": "H moves among the metals", "saddles_on_the_way": 2, "H_moves_Å": [1.22, 2.65], "film's_change": {"furthest_move": "O by 1.27 Å", "move_over_0.5_Å": "3 O and 1 In", "bonds_broken": "2 In–O", "bonds_made": "1 In–O and 1 Ga–O"}, "saddle": {"its_unstable_mode_moves_most": "H", "hydrogen": [{"nearest_O_Å": 2.748, "its_metals": "Zn at 1.62 Å (3 O), In at 1.96 Å (4 O)", "other_H_Å": 2.611, "Bader_charge_e": -0.47}, {"nearest_O_Å": 1.994, "its_metals": "In at 1.71 Å (4 O)", "other_H_Å": 2.611, "Bader_charge_e": -0.34}], "atoms_within_3.5_Å_of_the_moving_H_xyz": "H 0.00 0.00 0.00; In -1.30 -1.10 0.14; O 1.27 1.48 -0.42; Zn -0.69 1.84 -1.11; Zn 1.43 0.10 -1.99; O 0.09 -2.41 0.98; H -1.56 0.56 2.02; O -2.38 0.55 -1.04; O -0.20 0.73 -2.75; In 0.83 2.42 1.40; O 2.22 -0.48 2.17; O -1.05 2.95 0.60; Ga 1.13 -1.91 2.39", "imaginary_wavenumber_cm⁻¹": 260}, "end": {"hydrogen_is": "two H on metals", "hydrogen": [{"nearest_O_Å": 2.784, "its_metals": "Zn at 1.66 Å (3 O), In at 2.11 Å (4 O), In at 2.39 Å (4 O)", "other_H_Å": 3.554, "Bader_charge_e": -0.49}, {"nearest_O_Å": 2.523, "its_metals": "Zn at 1.69 Å (4 O), In at 1.82 Å (4 O)", "other_H_Å": 3.554, "Bader_charge_e": -0.43}]}, "end_over_the_start_eV": {"r²SCAN": 0.31, "HSE06": 0.27, "DD-PBE0": 0.27, "HISS": 0.26, "HSE06, relaxed": 0.28}, "barrier_eV": {"r²SCAN": 0.69, "HSE06": 0.55, "DD-PBE0": 0.54, "HISS": 0.5, "HSE06, relaxed": 0.57}, "barrier's_range_across_methods": {"eV": 0.19, "percent_of_their_mean": 34}, "repeats": [{"method": "Exact exchange with RPA correlation in our DFT code, on r²SCAN's orbitals, with a screening cutoff of 200 eV and at the same k-point and structures. The program warns of so coarse a mesh, but in one InGaZnO₄ cell a 2×2×2 one moved a level and two barriers by under 0.01 eV (about 1% of a barrier).", "barrier_eV": 0.53}], "zero-point_change_eV": 0.0, "other_saddles_that_slow_it": [{"over_r²SCAN's_highest_eV": {"r²SCAN": -0.21, "HSE06": -0.12, "DD-PBE0": -0.11, "HISS": -0.06}, "imaginary_wavenumber_cm⁻¹": 89, "zero-point_change_eV": 0.0, "prefactor_THz": {"100 °C": 2.9, "250 °C": 3.0, "400 °C": 3.0}}], "rates": {"100 °C": {"prefactor_THz": 5.6, "log10_of_the_rate_per_second": {"r²SCAN": 3.4, "HSE06": 5.3, "DD-PBE0": 5.4, "HISS": 5.9, "HSE06, relaxed": 5.1}, "range_in_decades": 2.5, "H's_rate_over_D's": 1.4}, "250 °C": {"prefactor_THz": 6.1, "log10_of_the_rate_per_second": {"r²SCAN": 6.1, "HSE06": 7.4, "DD-PBE0": 7.5, "HISS": 7.8, "HSE06, relaxed": 7.3}, "range_in_decades": 1.7, "H's_rate_over_D's": 1.3}, "400 °C": {"prefactor_THz": 6.4, "log10_of_the_rate_per_second": {"r²SCAN": 7.6, "HSE06": 8.6, "DD-PBE0": 8.6, "HISS": 8.9, "HSE06, relaxed": 8.5}, "range_in_decades": 1.2, "H's_rate_over_D's": 1.3}}, "notes": ["Its rates, and H's over D's (in r²SCAN), count the other saddle given too, while the barrier and the prefactor beside them are those of r²SCAN's highest alone. A height over it is from single points at both saddles, as the search left them, with spin tested only at a narrow gap. Relaxed HSE06 takes HSE06's."]}, {"hop": "from two H on metals to H₂", "saddles_on_the_way": 1, "H_moves_Å": [2.39, 0.86], "film's_change": {"furthest_move": "In by 0.60 Å", "move_over_0.5_Å": "1 In"}, "saddle": {"its_unstable_mode_moves_most": "H", "hydrogen": [{"nearest_O_Å": 2.618, "its_metals": "Zn at 1.73 Å (3 O), In at 2.15 Å (5 O), In at 2.38 Å (5 O)", "other_H_Å": 1.018, "Bader_charge_e": -0.13}, {"nearest_O_Å": 2.375, "its_metals": "In at 1.87 Å (5 O)", "other_H_Å": 1.018, "Bader_charge_e": -0.3}], "atoms_within_3.5_Å_of_the_moving_H_xyz": "H 0.00 0.00 0.00; H 0.67 -0.32 -0.70; Zn -0.06 -0.02 1.73; In -1.64 1.39 -0.06; In -0.23 -1.51 -1.83; In 1.79 1.87 -0.26; O 1.76 1.04 1.64; O -1.45 0.28 -2.21; O -0.04 2.49 -1.07; O 0.77 -1.86 1.91; O -1.62 -2.35 -0.17; Zn 0.23 1.33 -2.79; Ga 2.05 -2.27 0.56; O 2.20 0.85 -2.08; O 1.32 -2.67 -1.08; O 3.22 -0.91 0.46; Zn -0.91 -2.86 1.59; O -3.38 0.28 -0.43", "imaginary_wavenumber_cm⁻¹": 625}, "end": {"hydrogen_is": "H₂", "hydrogen": [{"nearest_O_Å": 2.479, "its_metals": "Zn at 2.20 Å (3 O), In at 2.21 Å (5 O)", "other_H_Å": 0.77, "Bader_charge_e": -0.16}, {"nearest_O_Å": 1.879, "its_metals": "In at 2.33 Å (5 O), In at 2.42 Å (5 O)", "other_H_Å": 0.77, "Bader_charge_e": 0.09}], "trapped_electrons": {"of_the_highest_filled_level": "Zn with 3 O has 22% (and gains 0.53 e), In with 5 O has 17% (and gains 0.56 e)", "closest_of_those_metals": "Zn–In at 2.61 Å, against 3.34 in the perfect film"}}, "end_over_the_start_eV": {"r²SCAN": 0.79, "HSE06": 0.74, "DD-PBE0": 0.77, "HISS": 0.87, "HSE06, relaxed": 0.76}, "barrier_eV": {"r²SCAN": 1.17, "HSE06": 1.21, "DD-PBE0": 1.24, "HISS": 1.36, "HSE06, relaxed": 1.22}, "barrier's_range_across_methods": {"eV": 0.18, "percent_of_their_mean": 15}, "zero-point_change_eV": -0.05, "rates": {"100 °C": {"prefactor_THz": 23.0, "log10_of_the_rate_per_second": {"HSE06": -3.0, "DD-PBE0": -3.4, "HISS": -5.0, "HSE06, relaxed": -3.2}, "range_in_decades": 2.0, "H's_rate_over_D's": 1.9}, "250 °C": {"prefactor_THz": 15.0, "log10_of_the_rate_per_second": {"HSE06": 1.6, "DD-PBE0": 1.2, "HISS": 0.1, "HSE06, relaxed": 1.4}, "range_in_decades": 1.4, "H's_rate_over_D's": 1.6}, "400 °C": {"prefactor_THz": 13.0, "log10_of_the_rate_per_second": {"HSE06": 4.1, "DD-PBE0": 3.8, "HISS": 3.0, "HSE06, relaxed": 4.0}, "range_in_decades": 1.1, "H's_rate_over_D's": 1.5}}, "notes": ["At the saddle, in r²SCAN, the highest filled level lies over the conduction edge or within 0.3 eV of it, so in a larger cell the band may take its electrons."]}, {"hop": "from two H on metals to one H on metal and a hydroxyl", "saddles_on_the_way": 1, "H_moves_Å": [1.6, 0.18], "film's_change": {"furthest_move": "In by 0.44 Å"}, "saddle": {"its_unstable_mode_moves_most": "H", "hydrogen": [{"nearest_O_Å": 1.297, "next_O_Å": 2.6, "between_those_O_Å": 3.03, "nearest_O's_metals": "Zn at 2.03 Å (4 O), Ga at 2.22 Å (6 O), In at 2.24 Å (6 O), In at 2.38 Å (5 O)", "other_H_Å": 2.355, "Bader_charge_e": 0.11}, {"nearest_O_Å": 2.499, "its_metals": "In at 1.85 Å (5 O), In at 1.96 Å (5 O)", "other_H_Å": 2.355, "Bader_charge_e": -0.49}], "atoms_within_3.5_Å_of_the_moving_H_xyz": "H 0.00 0.00 0.00; O -0.28 -1.18 -0.47; Zn 1.16 0.80 1.23; In -0.35 2.24 -0.51; H 1.99 0.68 -1.06; Zn 0.36 -1.97 1.28; In -2.41 -0.79 0.08; In 1.16 -0.49 -2.23; O -2.16 1.17 -0.87; O 2.06 -0.98 1.52; O -1.45 -1.36 2.01; O -0.18 1.21 -2.63; O 0.32 1.12 3.01; O -2.32 -1.17 -2.23; Ga -1.92 0.56 -2.81; Ga -1.13 -2.66 -1.89; O 2.62 -1.75 -1.49", "imaginary_wavenumber_cm⁻¹": 1291}, "end": {"hydrogen_is": "one H on metal and a hydroxyl", "hydrogen": [{"nearest_O_Å": 0.987, "next_O_Å": 2.56, "between_those_O_Å": 3.1, "nearest_O's_metals": "Zn at 2.06 Å (4 O), Ga at 2.10 Å (5 O), In at 2.30 Å (6 O)", "other_H_Å": 2.436, "Bader_charge_e": 0.52}, {"nearest_O_Å": 2.501, "its_metals": "In at 1.82 Å (4 O), In at 2.10 Å (4 O)", "other_H_Å": 2.436, "Bader_charge_e": -0.48}], "trapped_electrons": {"of_the_highest_filled_level": "Zn with 3 O has 19% (and gains 0.53 e), In with 5 O has 16% (and gains 0.56 e)", "closest_of_those_metals": "Zn–In at 2.62 Å, against 3.34 in the perfect film"}}, "end_over_the_start_eV": {"r²SCAN": 1.15, "HSE06": 1.08, "DD-PBE0": 1.11, "HISS": 1.25}, "barrier_eV": {"r²SCAN": 1.45, "HSE06": 1.49, "DD-PBE0": 1.55, "HISS": 1.77, "HSE06, relaxed": 1.51}, "barrier's_range_across_methods": {"eV": 0.32, "percent_of_their_mean": 21}, "zero-point_change_eV": -0.1, "rates": {"100 °C": {"prefactor_THz": 630.0, "log10_of_the_rate_per_second": {"r²SCAN": -4.7, "HSE06": -5.4, "DD-PBE0": -6.1, "HISS": -9.1, "HSE06, relaxed": -5.6}, "range_in_decades": 4.4, "H's_rate_over_D's": 3.4}, "250 °C": {"prefactor_THz": 210.0, "log10_of_the_rate_per_second": {"r²SCAN": 0.4, "HSE06": -0.1, "DD-PBE0": -0.6, "HISS": -2.7, "HSE06, relaxed": -0.2}, "range_in_decades": 3.1, "H's_rate_over_D's": 2.2}, "400 °C": {"prefactor_THz": 130.0, "log10_of_the_rate_per_second": {"r²SCAN": 3.3, "HSE06": 2.9, "DD-PBE0": 2.6, "HISS": 0.9, "HSE06, relaxed": 2.8}, "range_in_decades": 2.4, "H's_rate_over_D's": 1.8}}, "notes": ["At the end, in r²SCAN, the highest filled level lies over the conduction edge or within 0.3 eV of it, so in a larger cell the band may take its electrons.", "At the end, relaxing in HSE06 led to another structure, with a move of 0.9 Å, so that has no value."]}]}], "note_on_the_runs": "A run of rough relaxations has up to four, with the time of all and the steps of the longest.", "run_times": ["rough r²SCAN relaxations of a search, in our DFT code, 8 runs (169 atoms): 357 to 587 s each on 8 vCPUs (AMD EPYC, Intel Xeon).", "rough r²SCAN bands, with their saddles and descents, in our DFT code, 19 runs (169 atoms): 381 to 2,950 s each on 8 vCPUs (AMD EPYC, Intel Xeon).", "r²SCAN saddle search and single point, in our DFT code, 4 runs (169 atoms): 238 to 299 s each on 8 vCPUs (AMD EPYC).", "single points in HSE06, DD-PBE0, HISS, with the search for lower states, in our DFT code, 5 runs (169 atoms): 37 to 123 s each on one H200.", "HSE06 saddle search and single point, in our DFT code, 3 runs (169 atoms): 29 to 33 s each on one H200.", "r²SCAN relaxation and single point, in our DFT code, 3 runs (169 atoms): 184 to 312 s each on 8 vCPUs (AMD EPYC).", "HSE06 relaxation and single point, in our DFT code, 3 runs (169 atoms): 21 to 29 s each on one H200.", "the whole cell's rough r²SCAN force constants, by finite differences, in our DFT code, 4 runs (169 atoms): 174 to 199 s each on one H200.", "single points in HSE06, DD-PBE0, HISS, with the search for lower states, in our DFT code (169 atoms): 44 s on one H100.", "single point with r²SCAN, then the RPA, in our DFT code, 2 runs (169 atoms): 80 to 92 s each on one H200.", "the whole cell's rough r²SCAN force constants, by finite differences, in our DFT code (169 atoms): 181 s on one H100.", "single points in r²SCAN, HSE06, DD-PBE0, HISS, with the search for lower states, in our DFT code, 2 runs (169 atoms): 45 to 49 s each on one H100."]}